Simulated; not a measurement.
{"title": "O dissolved in β-W, between its sites and at its vacancies", "series": ["Light impurities in β-W, at vacancies", "Light impurities in β-W, between the sites", "O in elemental metals, at vacancies", "O in elemental metals, between the sites"], "method": "Plane-wave PAW DFT in VASP 6.6.1, in a neutral periodic cell of the ideal crystal, of fixed size, with no spin–orbit coupling. The supercells have no spin, though PBEsol tested the guest's main structures for a moment. The learned potentials PET-MAD-S 1.6 and PET-OMAD-S 1.0 proposed structures and shaped the optimiser's steps, and give none of the values. r²SCAN relaxed them with quicker settings: a coarse 2×2×2 k-mesh, a smearing of 0.2 eV, a cutoff of 400 eV, and softer PAW datasets, some with fewer semicore shells. Those also gave the guest's force constants, by central differences with the host held still. Its final energies are single points at 500 eV, with the recommended or harder datasets, on a 4×4×4 mesh in the coarse mesh's density (Harris's energy), extrapolated from a smearing of 0.1 eV to none. For those each structure was given any symmetry that it had within 0.1 Å, and stretched to those datasets' lattice, which was relaxed at 800 eV. r²SCAN+rVV10, PBEsol and RPBE gave single points at those structures on the coarse mesh, stretched to each one's own lattice (for r²SCAN+rVV10 only to first order, by the pressure), and take r²SCAN's correction for the mesh and its force constants. Each relaxed its own gases and elements.", "search": "Each potential relaxed the guest from starts all over the crystal and within 2.8 Å of each vacancy, and shook the lowest forms. r²SCAN screened the unlike low ones by single points, and relaxed the likeliest. A lower form can be missed, and the guest meets no other defect or guest. Twenty random cases were searched again, harder and from another seed but with the same potentials. They gave no lower interstitial, and one trap that was 0.04 eV lower. ", "definitions": "A solution energy is that of putting one guest atom in the crystal, in the lowest form found, and is positive where that costs energy. It's static unless it has the zero-point energies, of the guest and the gas alone. At a vacancy the guest may take the empty site or lie beside it, and the removed atom joins the host. A binding energy is that gained when an interstitial guest meets a vacancy that is already there. A solubility is the guests per host atom in equilibrium with 1 bar of each named gas, for an ideal gas and guests that don't meet. Above about −2 it only says how far the guest's activity must fall for the solution to be dilute, and any compound that the guest forms with the host would cap it. Values at a temperature count the guest's own harmonic vibrations and its equivalent places, but not the host's vibrations, expansion, melting or changes of phase, which can be worth a decade or two. A relaxation volume is the defect's swelling of the crystal at a fixed shape: the rise in the cell's pressure times its volume, over the bulk modulus for an even scaling of the perfect crystal. A free crystal's can differ much where the crystal is anisotropic or its atoms shift under pressure, and a small one even in sign. The strain energy is roughly what the even swelling would release, and hasn't been taken off.", "known_errors": "The main method was set against measurements of B, C, N or O in metals, few of which are the metals of chips: 4 heats of solution were off by 35% on average (0.32 eV, at worst 0.76, and 1 too high), and their changes between hosts by 29%, with the right sign in 3 of the 3 large ones; 3 heats of solution under −2 eV were off by 3% on average (0.18 eV, at worst 0.25, and 2 too high), and their changes between hosts by 15%, with the right sign in 2 of the 2 large ones; 3 solubilities were off by 1.6 decades on average (at worst 1.6, and 1 too high). That missed our marks for the heats of solution. Any other quantity here is unchecked. In tests, a still finer mesh moved solution and binding energies by up to 0.07 eV (6%) in eight cases, harder datasets at 600 eV by up to 0.04 eV (1%) in six, and a self-consistent density moved five solution energies by up to 0.03 eV (1%). Seventeen metals' vacancies were within 3% of a second program's. The fine mesh's own correction can be 0.6 eV (20 to 60%), so the other methods, which borrow it, aren't wholly independent. The cell's size wasn't tested. Relaxation volumes come from the coarse mesh, and were up to 12% off for five interstitials, and probably about 20% for copper's vacancy, though one doubtful test gave 50%.", "host": {"name": "β-W", "structure": "A15 (the β phase)", "space_group": "Pm-3n (223)", "r²SCAN lattice constants, Å": [5.061, 5.061, 5.061], "r²SCAN bulk modulus, under a uniform stretch with no relaxation, GPa": 316, "supercell": "128 sites, about 14 Å or more from their images"}, "forms": {"as an interstitial": {"solution energy, eV": {"from O₂ gas": {"static": {"r²SCAN": -0.36, "r²SCAN+rVV10": -0.48, "PBEsol": -0.6, "RPBE": 0.1}, "with zero-point energies": {"r²SCAN": -0.3, "r²SCAN+rVV10": -0.42, "PBEsol": -0.54, "RPBE": 0.16}}, "from H₂O, leaving H₂": {"static": {"r²SCAN": 2.13, "r²SCAN+rVV10": 2.01, "PBEsol": 2.04, "RPBE": 2.47}, "with zero-point energies": {"r²SCAN": 1.93, "r²SCAN+rVV10": 1.82, "PBEsol": 1.85, "RPBE": 2.28}}}, "agreement": "r²SCAN, r²SCAN+rVV10, PBEsol and RPBE put the static solution energy from O₂ gas from -0.60 to 0.10 eV, a spread of 194% of r²SCAN's value, and differ on its sign.", "log₁₀ of the solubility in this form": {"under O₂": {"100 °C": {"r²SCAN": -0.6, "r²SCAN+rVV10": 1.0, "PBEsol": 2.6, "RPBE": -6.8}, "400 °C": {"r²SCAN": -2.5, "r²SCAN+rVV10": -1.6, "PBEsol": -0.8, "RPBE": -6.0}, "800 °C": {"r²SCAN": -3.4, "r²SCAN+rVV10": -2.8, "PBEsol": -2.3, "RPBE": -5.6}}, "under H₂O and H₂": {"100 °C": {"r²SCAN": -28.8, "r²SCAN+rVV10": -27.2, "PBEsol": -27.7, "RPBE": -33.6}, "400 °C": {"r²SCAN": -17.1, "r²SCAN+rVV10": -16.2, "PBEsol": -16.4, "RPBE": -19.7}, "800 °C": {"r²SCAN": -11.4, "r²SCAN+rVV10": -10.9, "PBEsol": -11.1, "RPBE": -13.1}}}, "r²SCAN's lowest form": {"form": "The guest lies 1.79 Å from the nearest site, which is one of W.", "guest's nearest atoms' distances, Å": {"W": [2.01, 2.01, 2.01, 2.13, 2.13]}, "guest's Bader charge, e": -1.29, "guest's Bader volume, Å³": 7.5, "quanta of the guest's vibrations, meV": [61, 80, 80], "relaxation volume, Å³": 6.8, "strain energy of the fixed cell, eV": 0.02, "atoms around the guest (x y z from it, Å)": "W 0.00 -1.42 -1.42; W 1.42 0.00 1.42; W -1.42 1.42 0.00; W -1.23 -1.23 1.23; W 1.23 1.23 -1.23; W -2.57 -1.29 -1.30; W -1.29 1.30 2.57; W 1.30 -2.57 1.29; W 2.57 -1.30 -1.29; W -1.30 1.29 -2.57; W 1.29 2.57 1.30"}}, "at a vacancy": {"site": "W has 2 kinds of site, and its lowest vacancy found is on the Wyckoff site 6c with or without the guest.", "lone vacancy's formation energy, eV": {"r²SCAN": 3.78, "r²SCAN+rVV10": 3.92, "PBEsol": 3.84, "RPBE": 3.53}, "solution energy, with the making of the vacancy, eV": {"from O₂ gas": {"static": {"r²SCAN": 1.69, "r²SCAN+rVV10": 1.68, "PBEsol": 1.58, "RPBE": 1.95}, "with zero-point energies": {"r²SCAN": 1.71, "r²SCAN+rVV10": 1.7, "PBEsol": 1.6, "RPBE": 1.97}}, "from H₂O, leaving H₂": {"static": {"r²SCAN": 4.17, "r²SCAN+rVV10": 4.16, "PBEsol": 4.21, "RPBE": 4.31}, "with zero-point energies": {"r²SCAN": 3.94, "r²SCAN+rVV10": 3.93, "PBEsol": 3.99, "RPBE": 4.09}}}, "binding energy, eV": {"static": {"r²SCAN": 1.74, "r²SCAN+rVV10": 1.77, "PBEsol": 1.67, "RPBE": 1.68}, "with zero-point energies": {"r²SCAN": 1.77, "r²SCAN+rVV10": 1.81, "PBEsol": 1.71, "RPBE": 1.72}}, "agreement": "r²SCAN, r²SCAN+rVV10, PBEsol and RPBE put the static binding energy from 1.67 to 1.77 eV, a spread of 6% of r²SCAN's value.", "log₁₀ of the vacancies per host atom that would trap half of the guests": {"100 °C": {"r²SCAN": -24.1, "r²SCAN+rVV10": -24.6, "PBEsol": -23.2, "RPBE": -23.4}, "400 °C": {"r²SCAN": -13.6, "r²SCAN+rVV10": -13.8, "PBEsol": -13.1, "RPBE": -13.2}, "800 °C": {"r²SCAN": -8.7, "r²SCAN+rVV10": -8.9, "PBEsol": -8.4, "RPBE": -8.5}}, "log₁₀ of the solubility in this form, with vacancies in equilibrium": {"under O₂": {"100 °C": {"r²SCAN": -27.0, "r²SCAN+rVV10": -26.9, "PBEsol": -25.6, "RPBE": -30.6}, "400 °C": {"r²SCAN": -16.8, "r²SCAN+rVV10": -16.7, "PBEsol": -16.0, "RPBE": -18.8}, "800 °C": {"r²SCAN": -12.0, "r²SCAN+rVV10": -11.9, "PBEsol": -11.5, "RPBE": -13.2}}, "under H₂O and H₂": {"100 °C": {"r²SCAN": -55.3, "r²SCAN+rVV10": -55.2, "PBEsol": -55.9, "RPBE": -57.3}, "400 °C": {"r²SCAN": -31.3, "r²SCAN+rVV10": -31.2, "PBEsol": -31.6, "RPBE": -32.4}, "800 °C": {"r²SCAN": -20.0, "r²SCAN+rVV10": -20.0, "PBEsol": -20.2, "RPBE": -20.7}}}, "in r²SCAN": {"form": "The guest lies 1.42 Å from the nearest site, which is one of W. Site with no atom of its own within 0.7 Å: W (1.4 Å from the guest).", "guest's nearest atoms' distances, Å": {"W": [2.08, 2.08, 2.15, 2.15]}, "guest's Bader charge, e": -1.21, "guest's Bader volume, Å³": 9.5, "quanta of the guest's vibrations, meV": [45, 45, 56], "relaxation volume, Å³": -2.9, "strain energy of the fixed cell, eV": 0.0, "atoms around the guest (x y z from it, Å)": "W 1.32 0.24 -1.60; W -1.32 1.60 -0.24; W -1.22 -1.00 -1.46; W 1.22 1.46 1.00; W -2.42 -1.04 1.04; W 2.42 -1.04 1.04; W -1.30 1.57 2.34; W 1.30 -2.34 -1.57; W 1.26 2.80 -1.54; W -1.26 1.54 -2.80"}}}, "run_times": ["a perfect crystal, relaxed in r²SCAN in VASP, 3 runs (1 to 8 atoms): 75 to 435 s each on 32 vCPUs (AMD EPYC).", "a perfect crystal, relaxed in PBEsol in VASP, 2 runs (1 to 8 atoms): 55 to 154 s each on 32 vCPUs (AMD EPYC).", "a perfect crystal, relaxed in RPBE in VASP, 2 runs (1 to 8 atoms): 168 to 237 s each on 32 vCPUs (AMD EPYC, Intel Xeon).", "a perfect crystal, relaxed in r²SCAN+rVV10 in VASP, 2 runs (1 to 8 atoms): 73 to 271 s each on 32 vCPUs (AMD EPYC).", "a reference gas, relaxed in r²SCAN in VASP, with its vibrations, 3 runs (2 to 3 atoms): 197 to 478 s each on 16 vCPUs (AMD EPYC).", "a reference gas, relaxed in PBEsol in VASP, with its vibrations, 3 runs (2 to 3 atoms): 195 to 297 s each on 16 vCPUs (AMD EPYC, Intel Xeon).", "a reference gas, relaxed in RPBE in VASP, with its vibrations, 3 runs (2 to 3 atoms): 90 to 297 s each on 16 vCPUs (AMD EPYC, Intel Xeon).", "a reference gas, relaxed in r²SCAN+rVV10 in VASP, with its vibrations, 3 runs (2 to 3 atoms): 550 to 1,077 s each on 16 vCPUs (AMD EPYC).", "single points in r²SCAN and r²SCAN+rVV10 in VASP, with Bader charges by critic2, and r²SCAN's levels on the fine mesh, 5 runs (127 to 129 atoms): 5,396 to 22,417 s each on 32 vCPUs (AMD EPYC).", "a PBEsol single point in VASP, on the coarse mesh, 5 runs (127 to 129 atoms): 1,762 to 2,439 s each on 16 vCPUs (AMD EPYC, Intel Xeon).", "a RPBE single point in VASP, on the coarse mesh, 5 runs (127 to 129 atoms): 1,753 to 3,815 s each on 16 vCPUs (AMD EPYC).", "a search for forms and paths with the learned potential PET-MAD-S 1.6, which only proposes structures (129 atoms): 3,718 s on 8 vCPUs (AMD EPYC).", "a search for forms and paths with the learned potential PET-OMAD-S 1.0, which only proposes structures (129 atoms): 801 s on 8 vCPUs (AMD EPYC).", "the choice of the next runs, with any further paths from the learned potential PET-MAD-S 1.6, 3 runs: 2 s each on 4 vCPUs (AMD EPYC, Intel Xeon).", "a r²SCAN single point in VASP, to screen a proposed structure, 14 runs (127 to 129 atoms): 1,845 to 3,971 s each on 16 vCPUs (AMD EPYC, Intel Xeon).", "a r²SCAN relaxation in VASP, with the guest's force constants, 2 runs (128 to 129 atoms): 7,150 to 10,989 s each on 32 vCPUs (AMD EPYC).", "a r²SCAN search for a saddle in VASP, with the guest's force constants and a descent to its ends (129 atoms): 21,187 s on 32 vCPUs (AMD EPYC).", "PBEsol single points in VASP, with and without spin, 3 runs (128 to 129 atoms): 4,161 to 4,809 s each on 16 vCPUs (AMD EPYC, Intel Xeon).", "a search for single sites' forms with the learned potential PET-MAD-S 1.6, which only proposes structures (127 atoms): 372 s on 4 vCPUs (AMD EPYC).", "a search for single sites' forms with the learned potential PET-OMat-S 1.0, which only proposes structures (127 atoms): 322 s on 4 vCPUs (AMD EPYC).", "a r²SCAN relaxation in VASP, 2 runs (127 atoms): 3,703 to 4,200 s each on 32 vCPUs (AMD EPYC).", "a search for the guest's forms at a vacancy with the learned potential PET-MAD-S 1.6, which only proposes structures (128 atoms): 576 s on 8 vCPUs (AMD EPYC).", "a search for the guest's forms at a vacancy with the learned potential PET-OMAD-S 1.0, which only proposes structures (128 atoms): 305 s on 8 vCPUs (AMD EPYC)."]}